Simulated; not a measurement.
{"series": "Competing phases: perovskite ATiO₃ with 2 Na for A and 2 Nb for Ti in 8 formula units, with its cations in a quasi-random order, stress-free", "what_changes": "A", "about": "These values are gathered from the members' own records, and the series may have further members that aren't given here. A pair of members is compared in the methods that have both. The methods disagree on it if two put it in opposite orders, each by more than any stated margin, and it's otherwise too close to tell if one is within that margin. Signs are counted likewise. A percentage is null where the mean size is within the margin. Agreement between methods doesn't show that they're right.", "quantities": [{"quantity": "its energy over the compounds into which it could split, in meV per formula unit", "methods_and_checks": ["DFT in VASP at 0 K, in small ordered cells, from structures that the learned potential PET-MAD proposed. Each functional has its own relaxations, but for HSE06, which is on the r²SCAN+rVV10 structures. For such cells it has no check against measurements. A doped cell is one arrangement in one shape of cell, either of which can decide the sign of a change."], "members": [{"member": "Ba", "note": "As the cell repeats, its added Na and Nb atoms form endless rows of sites under 4 Å apart.", "r²SCAN+rVV10": 87.2, "PBEsol": 55.7, "LDA": 72.9, "HSE06": 60.7}, {"member": "Ca", "note": "As the cell repeats, its added Na and Nb atoms form endless rows of sites under 4 Å apart. ", "r²SCAN+rVV10": 33.3, "PBEsol": 29.9, "LDA": 31.2, "HSE06": 30.0}, {"member": "Sr", "note": "As the cell repeats, its added Na and Nb atoms form endless rows of sites under 4 Å apart.", "r²SCAN+rVV10": 61.9, "PBEsol": 38.2, "LDA": 49.0, "HSE06": 48.3}], "agreement": {"margin": 1.5, "all methods": {"on_each_member's_sign": {"agree": 3, "disagree": 0}, "on_each_pair's_order": {"agree": 3, "disagree": 0}}, "PBEsol against r²SCAN+rVV10": {"on_each_member's_sign": {"agree": 3, "disagree": 0}, "on_each_pair's_order": {"agree": 3, "disagree": 0}, "mean_difference": -19.5, "mean_absolute_difference_as_percent_of_the_mean_size": 32.1, "mean_absolute_difference_in_changes_between_members_as_percent_of_their_mean_size": 52.1}, "LDA against r²SCAN+rVV10": {"on_each_member's_sign": {"agree": 3, "disagree": 0}, "on_each_pair's_order": {"agree": 3, "disagree": 0}, "mean_difference": -9.77, "mean_absolute_difference_as_percent_of_the_mean_size": 16.1, "mean_absolute_difference_in_changes_between_members_as_percent_of_their_mean_size": 22.6}, "HSE06 against r²SCAN+rVV10": {"on_each_member's_sign": {"agree": 3, "disagree": 0}, "on_each_pair's_order": {"agree": 3, "disagree": 0}, "mean_difference": -14.5, "mean_absolute_difference_as_percent_of_the_mean_size": 23.8, "mean_absolute_difference_in_changes_between_members_as_percent_of_their_mean_size": 43.0}}}]}